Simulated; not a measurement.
{"formula": "KCmTe4", "space_group": "P4/nbm", "property": "magnetic ground state among collinear orders", "method": {"name": "r²SCAN+rVV10", "program": "dft", "known_error": "On compounds of Ce, Yb and the actinides in our tests, it told rightly whether a magnet has a net moment or is an antiferromagnet in 29 of 41, and gave moments to 30 of 43 that have no magnetic order."}, "notes": ["The moments are spins alone, and a site's is that within a sphere whose radius is about 0.4 of its atom's shortest bond.", "The values with spin–orbit coupling rest on a further run, with no atom moved and the spins started along c. All the others leave it out.", "Nearly all the compounds of Cm from which the hull is built are copies of like elements' compounds, so a missing competing phase is likelier than usual.", "Without spin–orbit coupling, a narrow gap in r²SCAN+rVV10 of a compound of Sb, Te, Hg or Tl can be too wide as well as too narrow."], "caution": "Some of these results are doubtful; see the notes after them.", "structure": {"origin_choice": 2, "cell": {"a": 6.876, "c": 8.656}, "sites": [["K", "2a", 0.25, 0.25, 0], ["Cm", "2b", 0.25, 0.25, 0.5], ["Te", "8m", 0.1062, 0.8938, 0.2837]], "relaxed_in": "r²SCAN+rVV10", "starting_structure": "a guess, made by putting other elements into another crystal's structure, with its cell estimated from like compounds, by learned potentials and a fit to DFT's volumes"}, "values": {"magnetic_order": "antiferromagnetic", "kind_of_order_is_decided_in_this_method": true, "net_moment_μB_per_formula_unit": 0.0, "site_moments_μB": {"Cm": [6.89, -6.89]}, "with_spin_orbit": {"sizes_of_spin_moments_μB": {"Cm": 6.73}}, "without_it_on_the_same_k_points": {"sizes_of_spin_moments_μB": {"Cm": 6.89}}, "list_of_orders": [{"order": "the ground state's order (spins opposed in half of the Cm–Cm pairs at 4.86 Å, all at 6.88 Å and all at 8.66 Å)", "energy_meV_per_magnetic_atom": -9.0}, {"order": "spins opposed in half of the Cm–Cm pairs at 4.86 Å, all at 6.88 Å and none at 8.66 Å", "energy_meV_per_magnetic_atom": -8.7}, {"order": "spins opposed in all of the Cm–Cm pairs at 4.86 Å, none at 6.88 Å and none at 8.66 Å", "energy_meV_per_magnetic_atom": -8.4}, {"order": "spins opposed in all of the Cm–Cm pairs at 4.86 Å, none at 6.88 Å and all at 8.66 Å", "energy_meV_per_magnetic_atom": -8.2}, {"order": "parallel spins", "energy_meV_per_magnetic_atom": 0}]}, "ground_state": {"method": "r²SCAN+rVV10", "program": "dft", "energy_above_hull_meV_per_atom": 0}, "notes_on_the_results": {"notes": ["By their coarse meshes of k-points, the list's energies can be several meV off.", "Spins are opposed in half of the Cm–Cm pairs at 4.86 Å and in all at 6.88 Å. The spins form alternating (111) layers, 4.2 Å apart.", "This is the lowest state found from eight collinear starts. The list's distances and energies, per Cm, are from rougher runs with fewer k-points, on the structure relaxed from parallel spins. With the full k-points, and relaxed only where that promised a gain, this state lies 8.7 meV per Cm below parallel spins. Relaxing this order promised next to no gain, so its structure is the one to which the parallel start relaxed. The list leaves out further states, from −7.3 up.", "The ground state's band edges weren't searched for again with spin–orbit coupling, so its gap with that may be too wide."]}}